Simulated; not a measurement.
{"material": "Fd-3m LaRh₂(110) on R-3m RbHoS₂(10-11)", "family": "metals on semiconductors and insulators", "design": {"substrate": "RbHoS2", "film": "LaRh2", "fit": 1}, "method": "One abrupt interface between two stoichiometric slabs in vacuum, at 0 K, with the film strained to the substrate. Indices are on the axes of each space group's standard setting. Each crystal was relaxed beforehand in r²SCAN+rVV10 in VASP. The learned potential PET-MAD ranked its faces and endings, and with D3 chose the arrangement, and but for magnetic metals and some other magnets set the film's thinning and inner displacements and each slab's far face, which DFT holds as they are. r²SCAN+rVV10 in our DFT code (PAW, 480 eV, dipole correction) relaxed up to 6 Å on each side of the interface, and the same atoms of each slab alone, for up to three pairs of endings. The values are those of the pair with the highest work of separation less the cost of its two cuts, which is the potential's less what the bare slabs gain in DFT. Band edges are those of the unstrained bulk crystals in HSE06, plus any spin–orbit shift from r²SCAN in VASP, lined up by the atoms' potentials in each slab's middle, and followed to the interface along any field there.", "check_against_measurements": {"summary": "The barriers were compared with published measurements on 249 pairs, whatever face was measured and with a pair's two barriers related by its measured gap, and were 0.45 eV off for electrons and 0.53 for holes (root mean square), with the largest misses on wide gaps. Their differences between two substrates under one metal beat predicting none, though for electrons only narrowly without the gaps of over 5 eV, but those between two metals on one substrate didn't: they were 0.44 eV off against 0.38, though 70% of those measured at 0.2 eV or more had the right sign. The works were compared with those of 62 pairs, mostly from liquid drops on ceramics or glass and then raised by 28% (the median by which the solid metals' calculated surface energies exceed their liquids' measured surface tensions), and were 0.76 J/m² too high on average, most of all on nitrides, SiC and diamond, and their differences were worse than predicting none (1.04 against 0.54 J/m²). The dipole is unchecked. Where two metals' barriers were calculated to differ by 0.65 eV or more, the measured difference was typically a third of that, so a ranking of metals is the calculation's, and may not hold in real contacts. The 25 electron barriers that were calculated at 0.6 eV or less, with 1.5 eV or more for holes, were 0.5 eV too low on average. About a fifth of the library was added after this comparison: most of its magnets, ordered alloys and semimetals, every crystal of over 24 atoms, and those with Pr, Nd or a noble gas. Eleven electron barriers with those metals, seven of them Cr's, were then 0.77 eV off, or 0.43 without Cr on BN, which was 2.2 eV too low. Three more were stopped unfinished.", "properties": {"electron barrier": {"bar": "missed, with an error in a change of substrate of 0.63 eV, against a bar of 0.40 and 1.31 for predicting no change", "least_change_taken_as_resolved": "0.65 eV"}, "hole barrier": {"bar": "missed, with an error in a change of substrate of 0.80 eV, against a bar of 0.40 and 1.71 for predicting no change", "least_change_taken_as_resolved": "0.8 eV"}}, "failed": {"a barrier's change between two metals on one substrate": "an error of 0.44 eV, against a bar of 0.40 and 0.38 for predicting no change", "work of separation": "an error in a change of 1.04 J/m², against a bar of 0.45 and 0.54 for predicting no change"}}, "known_limit": "Against measurements of liquid metals on crystals with a gap, this method's works of separation did worse than predicting no change. They are those of ideal, clean faces, and can be many times the measured ones, above all on diamond, SiC and nitrides. Where our DFT code holds a lanthanide's 4f shell in the core, it uses pslibrary's PAW files with an added f projector. That projector was set by agreement with VASP, so a repeat in VASP isn't wholly independent.", "warnings": ["The 4f electrons of Ho are held in the core, as for a trivalent atom, by pslibrary's PAW files with an added f projector that was set by agreement with VASP.", "Nothing tests how far the two crystals would react in time, or whether this interface could be grown. Other faces, endings or oxygen contents can give very different values."], "caution": "Some of these results are doubtful; see the notes after them.", "substrate": {"formula": "RbHoS2", "space_group": "R-3m", "lattice_lengths_A": [4.022, 4.022, 22.815], "face": "(10-11)", "cells_in_the_ending": 2, "outer_planes_before_relaxing": "Rb, S₂ at 0.8 Å, Ho₂ at 1.7 Å, S₂ at 2.6 Å", "on_the_relaxed_bare_face": "each element's outermost atom lies at a depth of 0.0 Å for Rb, 1.0 Å for S and 2.1 Å for Ho", "hse06_gap_eV": 3.16, "r2scan_rvv10_gap_without_spin_orbit_coupling_eV": 2.62, "spin_orbit_coupling_included": true, "bare_ionisation_energy_eV": 4.74, "bare_electron_affinity_eV": 1.59}, "film": {"formula": "LaRh2", "space_group": "Fd-3m", "lattice_lengths_A": [7.628, 7.628, 7.628], "face": "(110)", "cells_in_the_ending": 1, "outer_planes_before_relaxing": "Rh₂, La₂Rh₂ at 1.3 Å, Rh₂ at 2.7 Å", "on_the_relaxed_bare_face": "each element's outermost atom lies at a depth of 0.0 Å for La and 0.6 Å for Rh", "note": "The lattice lengths are the unstrained crystal's, and the bare levels the strained film's.", "bare_work_function_eV": 3.42}, "fit": "3 cells of LaRh₂(110) on 4 of RbHoS₂(10-11), with [1-1-2] along [2-31-1], in 123.8 Å² and 186 atoms; the film is strained by +4.7% and −4.2% in the plane and +0.1% along its normal", "values": {"electron_barrier_eV": 0.42, "hole_barrier_eV": 2.74, "work_of_separation_J_per_m2": 1.23, "shortest_distance_across_A": 2.27, "interface_dipole_eV": 1.41}, "standard_errors": {}, "definitions": {"electron_barrier_eV": "The substrate's conduction edge less the Fermi level.", "hole_barrier_eV": "The Fermi level less the substrate's valence edge.", "work_of_separation_J_per_m2": "The energy to part the interface into two relaxed slabs, with the film still strained.", "shortest_distance_across_A": "The shortest distance between an atom of the substrate and one of the film.", "interface_dipole_eV": "How far joining raises the film's levels against the substrate's, from where a common vacuum level puts them."}, "search": ["the learned potential PET-MAD, with D3's dispersion, relaxed 32 placings of 3 pairs of endings, and has a work of separation of 1.26 J/m² for this one", "RbHoS₂(10-11) is made neutral by a partly filled outer plane, and ends, before relaxing and in 2 cells of its face, in Rb, S₂ at 0.8 Å, Ho₂ at 1.7 Å, S₂ at 2.6 Å", "LaRh₂ ends, before relaxing and in one cell of its face, in Rh₂, La₂Rh₂ at 1.3 Å, Rh₂ at 2.7 Å", "the potential has no spin, and was given Y in place of Ho"], "other_endings": ["in the same DFT with LaRh₂ ending in Rh, La₂Rh₂ at 1.3 Å, Rh₂ at 2.7 Å (the cut goes through a plane of Rh₂, and leaves it partly filled, with Rh), which ranks 0.14 J/m² behind: electron barrier 0.52 eV, hole barrier 2.63 eV, dipole +1.14 eV and work of separation 1.05 J/m², with a bare work function of 3.26 eV for LaRh₂ and Rh–S nearest across (its joined cell's furthest atom, of La, moved 1.80 Å; less sure, for a rearranged joined cell and a rearranged bare slab)", "in the same DFT with LaRh₂ ending in La₂Rh₂, Rh₂ at 1.3 Å, La₂Rh₂ at 2.7 Å, which ranks 0.48 J/m² behind: electron barrier 0.27 eV, hole barrier 2.89 eV, dipole +1.18 eV and work of separation 0.75 J/m², with a bare work function of 3.04 eV for LaRh₂ and Rh–S nearest across (its joined cell's furthest atom, of Rb, moved 0.74 Å; less sure, for charge in r²SCAN's own bands)"], "bonding": "shortest distance across 2.27 Å (Rh–S, the film's atom first); contacts within 1.17 times their covalent radii and 0.7 Å of both atoms' shortest: Rh–S 4.0 per nm² at 2.27–2.48 Å, La–S 3.2 per nm² at 2.88–3.19 Å, Rh–Ho 1.6 per nm² at 2.93–3.42 Å, Rh–Rb 4.0 per nm² at 3.18–3.79 Å, La–Rb 0.8 per nm² at 3.43 Å, La–Ho 0.8 per nm² at 3.57 Å", "structure": {"cell_A": [[-6.034, -7.693, 0.0], [10.056, -7.693, 0.0], [0.0, 0.0, 48.0]], "symbols": "Rb S S Ho Ho S S Rb Rb S S Ho Ho S S Rb Rb S S Ho Ho S S Rb Rb S S Ho Ho S S Rb Rb S S Ho Ho S S Rb Rb S S Ho Ho S S Rb Rb S S Ho Ho S S Rb Rb S S Ho Ho S S Rb Rb S S Ho Ho S S Rb Rb S S Ho Ho S S Rb Rb S S Ho Ho S S Rb Rb S S Ho Ho S S Rb La La Rh Rh Rh Rh La La Rh Rh Rh Rh La La Rh Rh Rh Rh La La Rh Rh Rh Rh La La Rh Rh Rh Rh La La Rh Rh Rh Rh La La Rh Rh Rh Rh La La Rh Rh Rh Rh La La Rh Rh Rh Rh La La Rh Rh Rh Rh La La Rh Rh Rh Rh La La Rh Rh Rh Rh La La Rh Rh Rh Rh La La Rh Rh Rh Rh La La Rh Rh Rh Rh", "substrate_atoms": 96, "positions_from_the_learned_potential_A": [[6.01, -10.58, 7.02], [8.01, -8.34, 8.04], [4.05, -8.28, 8.0], [4.01, -14.7, 9.11], [-2.0, -6.94, 9.16], [-4.04, -5.16, 9.83], [0.02, -5.22, 9.89], [-1.96, -2.73, 10.58], [3.97, -10.41, 10.56], [0.01, -0.22, 11.6], [6.02, -7.92, 11.61], [-4.02, -6.19, 12.44], [0.0, -6.21, 12.46], [-2.01, -4.59, 13.39], [4.02, -12.28, 13.39], [-0.0, -2.1, 14.19], [6.03, -9.8, 14.19], [-4.02, -7.31, 14.98], [-0.0, -7.31, 14.98], [-2.01, -5.69, 15.91], [4.02, -13.38, 15.91], [-0.0, -4.06, 16.84], [6.03, -11.76, 16.84], [4.02, -9.27, 17.63], [8.04, -9.27, 17.63], [-2.01, -6.78, 18.43], [4.02, -14.48, 18.43], [-0.0, -5.16, 19.35], [-4.02, -5.16, 19.35], [4.02, -11.23, 20.28], [-2.01, -3.54, 20.28], [6.03, -8.74, 21.07], [-0.0, -1.05, 21.07], [-0.0, -6.26, 21.87], [-4.02, -6.26, 21.87], [4.03, -12.34, 22.75], [-2.02, -4.62, 22.75], [6.04, -10.64, 23.69], [0.03, -3.09, 23.78], [8.1, -8.25, 24.68], [3.97, -8.05, 24.55], [4.03, -13.48, 25.39], [-2.07, -5.78, 25.15], [6.04, -11.77, 26.13], [-0.03, -4.31, 26.24], [-1.99, -2.88, 27.34], [4.11, -10.02, 26.85], [-2.15, -7.92, 27.31], [-2.04, -10.58, 7.02], [-0.03, -8.34, 8.04], [-3.99, -8.28, 8.0], [2.0, -7.01, 9.11], [6.04, -6.94, 9.16], [4.01, -5.16, 9.83], [2.03, -12.91, 9.89], [0.05, -10.42, 10.58], [1.96, -2.71, 10.56], [2.02, -7.91, 11.6], [-2.02, -7.92, 11.61], [4.02, -6.19, 12.44], [8.05, -6.21, 12.46], [-0.0, -12.28, 13.39], [2.01, -4.59, 13.39], [2.01, -9.8, 14.19], [-2.01, -9.8, 14.19], [4.02, -7.31, 14.98], [8.04, -7.31, 14.98], [6.03, -5.69, 15.91], [2.01, -5.69, 15.91], [2.01, -11.76, 16.84], [4.02, -4.06, 16.84], [2.01, -1.58, 17.63], [-0.0, -9.27, 17.63], [6.03, -6.78, 18.43], [2.01, -6.78, 18.43], [2.01, -12.85, 19.35], [4.02, -5.16, 19.35], [2.01, -3.54, 20.28], [-0.0, -11.23, 20.28], [-2.01, -8.74, 21.07], [2.01, -8.74, 21.07], [8.04, -6.26, 21.87], [4.02, -6.26, 21.87], [2.05, -4.57, 22.72], [6.0, -4.61, 22.87], [3.95, -3.1, 23.97], [2.03, -10.67, 23.65], [0.09, -8.17, 24.47], [-4.13, -8.3, 24.55], [2.07, -6.0, 26.22], [6.05, -5.63, 25.5], [4.01, -4.1, 26.81], [2.08, -11.67, 26.14], [0.29, -9.9, 27.02], [1.71, -2.5, 27.25], [6.21, -7.84, 27.74], [0.59, -12.51, 40.98], [3.72, -14.44, 40.97], [5.2, -9.64, 40.67], [4.5, -7.08, 40.8], [6.71, -7.67, 39.66], [2.3, -6.45, 39.66], [3.88, -8.62, 38.16], [5.13, -5.51, 38.16], [2.17, -13.47, 38.34], [8.86, -8.35, 38.32], [2.3, -6.41, 36.94], [6.7, -7.71, 36.94], [0.88, -12.47, 35.56], [3.44, -14.47, 35.57], [5.18, -9.62, 35.56], [4.5, -7.06, 35.56], [6.68, -7.7, 34.21], [2.32, -6.42, 34.21], [3.64, -8.68, 32.71], [5.13, -5.52, 32.81], [2.17, -13.47, 32.83], [8.84, -8.39, 32.96], [2.25, -6.38, 31.35], [6.65, -7.66, 31.54], [1.13, -12.44, 30.09], [4.43, -13.93, 28.5], [5.1, -9.54, 30.49], [4.5, -7.0, 30.27], [9.15, -7.19, 30.57], [2.46, -6.17, 28.62], [7.97, -9.95, 40.98], [1.03, -4.18, 40.97], [-3.52, -7.07, 40.67], [5.84, -12.21, 40.8], [-2.0, -5.1, 39.66], [3.64, -11.58, 39.66], [5.22, -13.75, 38.16], [6.47, -10.64, 38.16], [-0.51, -3.22, 38.34], [0.14, -5.78, 38.32], [3.64, -11.54, 36.94], [-2.01, -5.14, 36.94], [8.25, -9.91, 35.56], [0.75, -4.22, 35.57], [-3.54, -7.06, 35.56], [5.84, -12.19, 35.56], [-2.03, -5.13, 34.21], [3.66, -11.55, 34.21], [5.08, -13.79, 32.56], [6.43, -10.63, 32.92], [-0.45, -3.2, 32.85], [0.2, -5.73, 32.86], [3.58, -11.56, 31.42], [-1.87, -5.03, 31.47], [8.24, -9.76, 30.11], [1.05, -4.0, 29.83], [-3.3, -6.92, 30.24], [5.95, -12.03, 30.31], [-1.99, -4.8, 28.87], [3.87, -11.34, 28.78], [-0.75, -7.38, 40.98], [2.37, -9.31, 40.97], [3.85, -4.51, 40.67], [-2.88, -9.64, 40.8], [-0.66, -10.23, 39.66], [0.96, -1.32, 39.66], [2.54, -3.49, 38.16], [-2.24, -8.08, 38.16], [0.83, -8.34, 38.34], [1.48, -10.91, 38.32], [0.96, -1.28, 36.94], [-0.67, -10.27, 36.94], [-0.46, -7.34, 35.56], [2.09, -9.35, 35.57], [3.84, -4.49, 35.56], [-2.87, -9.62, 35.56], [-0.69, -10.26, 34.21], [0.98, -1.29, 34.21], [2.57, -3.51, 32.85], [-2.28, -7.99, 32.9], [0.78, -8.33, 32.84], [1.48, -10.94, 32.88], [0.98, -1.3, 31.58], [-0.65, -10.26, 31.61], [-0.39, -7.26, 30.18], [2.44, -8.96, 29.06], [3.92, -4.45, 30.14], [-2.78, -9.52, 30.35], [-0.62, -10.34, 29.07], [1.02, -1.06, 29.0]], "relaxed_positions_A": [[6.01, -10.58, 7.02], [8.01, -8.34, 8.04], [4.05, -8.28, 8.0], [4.01, -14.7, 9.11], [-2.0, -6.94, 9.16], [-4.04, -5.16, 9.83], [0.02, -5.22, 9.89], [-1.96, -2.73, 10.58], [3.97, -10.41, 10.56], [0.01, -0.22, 11.6], [6.02, -7.92, 11.61], [-4.02, -6.19, 12.44], [0.0, -6.21, 12.46], [-2.01, -4.59, 13.39], [4.02, -12.28, 13.39], [0.0, -2.1, 14.19], [6.03, -9.8, 14.19], [-4.02, -7.31, 14.98], [0.0, -7.31, 14.98], [-2.01, -5.69, 15.91], [4.02, -13.38, 15.91], [0.0, -4.06, 16.84], [6.03, -11.76, 16.84], [4.02, -9.27, 17.63], [8.04, -9.27, 17.63], [-2.01, -6.78, 18.43], [4.02, -14.48, 18.43], [0.0, -5.16, 19.35], [-4.02, -5.16, 19.35], [4.02, -11.23, 20.28], [-2.01, -3.54, 20.28], [6.03, -8.74, 21.07], [0.0, -1.05, 21.07], [0.0, -6.26, 21.87], [-4.02, -6.26, 21.87], [4.03, -12.34, 22.78], [-2.02, -4.64, 22.76], [6.05, -10.68, 23.68], [0.03, -3.13, 23.75], [8.12, -8.28, 24.69], [4.0, -8.06, 24.51], [4.04, -13.47, 25.37], [-2.07, -5.79, 25.14], [6.04, -11.77, 26.14], [-0.03, -4.33, 26.21], [-1.97, -2.86, 27.25], [4.12, -10.04, 26.77], [-2.15, -7.91, 27.35], [-2.04, -10.58, 7.02], [-0.03, -8.34, 8.04], [-3.99, -8.28, 8.0], [2.0, -7.01, 9.11], [6.04, -6.94, 9.16], [4.01, -5.16, 9.83], [2.03, -12.91, 9.89], [0.05, -10.42, 10.58], [1.96, -2.71, 10.56], [2.02, -7.91, 11.6], [-2.02, -7.92, 11.61], [4.02, -6.19, 12.44], [8.05, -6.21, 12.46], [0.0, -12.28, 13.39], [2.01, -4.59, 13.39], [2.01, -9.8, 14.19], [-2.01, -9.8, 14.19], [4.02, -7.31, 14.98], [8.04, -7.31, 14.98], [6.03, -5.69, 15.91], [2.01, -5.69, 15.91], [2.01, -11.76, 16.84], [4.02, -4.06, 16.84], [2.01, -1.58, 17.63], [0.0, -9.27, 17.63], [6.03, -6.78, 18.43], [2.01, -6.78, 18.43], [2.01, -12.85, 19.35], [4.02, -5.16, 19.35], [2.01, -3.54, 20.28], [0.0, -11.23, 20.28], [-2.01, -8.74, 21.07], [2.01, -8.74, 21.07], [8.04, -6.26, 21.87], [4.02, -6.26, 21.87], [2.05, -4.58, 22.72], [6.01, -4.62, 22.88], [3.96, -3.1, 23.89], [2.04, -10.69, 23.62], [0.11, -8.17, 24.46], [-4.13, -8.3, 24.54], [2.1, -5.97, 26.14], [6.06, -5.61, 25.44], [4.02, -4.07, 26.78], [2.08, -11.66, 26.11], [0.28, -9.93, 26.96], [1.72, -2.54, 27.16], [6.27, -7.8, 27.71], [0.57, -12.49, 40.94], [3.69, -14.42, 40.92], [5.17, -9.62, 40.63], [4.47, -7.06, 40.76], [6.69, -7.65, 39.61], [2.28, -6.43, 39.61], [3.86, -8.6, 38.11], [5.11, -5.49, 38.11], [2.15, -13.45, 38.3], [8.84, -8.33, 38.28], [2.28, -6.39, 36.89], [6.68, -7.69, 36.89], [0.86, -12.45, 35.52], [3.41, -14.45, 35.52], [5.16, -9.6, 35.51], [4.48, -7.04, 35.51], [6.66, -7.68, 34.16], [2.3, -6.4, 34.17], [3.64, -8.71, 32.68], [5.09, -5.53, 32.77], [2.15, -13.48, 32.75], [8.81, -8.39, 32.92], [2.25, -6.38, 31.37], [6.65, -7.64, 31.48], [1.16, -12.36, 30.11], [4.44, -13.91, 28.51], [5.08, -9.51, 30.45], [4.49, -6.98, 30.22], [9.08, -7.35, 30.48], [2.4, -6.21, 28.57], [7.94, -9.93, 40.94], [1.01, -4.16, 40.92], [-3.54, -7.05, 40.63], [5.81, -12.19, 40.76], [-2.03, -5.08, 39.61], [3.62, -11.56, 39.61], [5.2, -13.72, 38.11], [6.45, -10.62, 38.11], [-0.53, -3.19, 38.3], [0.12, -5.76, 38.28], [3.62, -11.52, 36.89], [-2.03, -5.12, 36.89], [8.23, -9.88, 35.52], [0.73, -4.2, 35.52], [-3.56, -7.04, 35.51], [5.82, -12.17, 35.51], [-2.05, -5.11, 34.16], [3.64, -11.53, 34.17], [5.05, -13.76, 32.53], [6.41, -10.6, 32.88], [-0.48, -3.19, 32.8], [0.15, -5.74, 32.82], [3.58, -11.51, 31.41], [-1.91, -5.01, 31.45], [8.19, -9.86, 30.05], [1.07, -3.96, 29.8], [-3.34, -6.92, 30.24], [5.93, -12.01, 30.3], [-2.07, -4.82, 28.77], [3.89, -11.29, 28.74], [-0.77, -7.36, 40.94], [2.35, -9.29, 40.92], [3.83, -4.49, 40.63], [-2.9, -9.62, 40.76], [-0.69, -10.21, 39.61], [0.94, -1.3, 39.61], [2.52, -3.47, 38.11], [-2.27, -8.05, 38.11], [0.81, -8.32, 38.3], [1.46, -10.89, 38.28], [0.94, -1.26, 36.89], [-0.69, -10.25, 36.89], [-0.49, -7.32, 35.52], [2.07, -9.32, 35.52], [3.82, -4.47, 35.51], [-2.89, -9.6, 35.51], [-0.71, -10.24, 34.16], [0.96, -1.27, 34.17], [2.54, -3.51, 32.85], [-2.33, -7.98, 32.85], [0.75, -8.34, 32.81], [1.45, -10.91, 32.85], [0.98, -1.22, 31.52], [-0.71, -10.26, 31.57], [-0.36, -7.26, 30.21], [2.45, -8.87, 28.92], [3.86, -4.44, 30.18], [-2.8, -9.55, 30.25], [-0.64, -10.41, 28.98], [1.01, -1.05, 28.92]], "largest_force_eV_per_A": 0.057}, "notes_on_the_results": {"warnings": ["RbHoS₂'s bare levels, and so the dipole, are those of its partly filled plane, and may be far from a real surface's. So may the line-up, where the crystals hardly bond.", "The joined cell has rearranged, moving an atom of Rh in LaRh₂ by 3.0 Å, and another search could end elsewhere.", "Alone, the slab of LaRh₂ has rearranged, moving an atom of Rh by 2.9 Å, much as in the joined cell. Its bare levels are that slab's, and the work is measured against it."]}, "run_times": ["structure search with the learned potential PET-MAD and D3 (186 atoms): 264 s on 16 vCPUs (Intel Xeon).", "r²SCAN+rVV10 potentials and edges of a bulk crystal in our DFT code (4 atoms): 5 s on 16 vCPUs (AMD EPYC).", "HSE06 band edges of a bulk crystal in our DFT code (4 atoms): 28 s on 16 vCPUs (Intel Xeon).", "r²SCAN+rVV10 relaxation of a slab in our DFT code, 7 runs (90 to 186 atoms): 106 to 1,373 s each on 16 vCPUs (AMD EPYC, Intel Xeon).", "r²SCAN+rVV10 single point of a slab in our DFT code, 3 runs (186 atoms): 464 to 739 s each on 60 vCPUs (Intel Xeon).", "r²SCAN+rVV10 single point of a slab in our DFT code, 4 runs (90 to 96 atoms): 407 to 607 s each on 16 vCPUs (Intel Xeon)."]}